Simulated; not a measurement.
{"property": "local vibrational modes of a defect", "host": "wurtzite GaN", "formula": "GaN", "defect": "Sc on a site of Ga paired with an interstitial N", "symbol": "Sc_Ga–N_i", "charge": "+1", "space_group_of_the_host": "P6_3mc", "series": ["Local modes of an interstitial N paired with another defect, in wurtzite GaN", "Local modes of Sc_Ga–N_i in wurtzite GaN, by charge", "Local modes of Sc_Ga–N_i(+1) across hosts"], "method": "Every value is calculated by DFT, and not measured, in the plane-wave PAW program VASP 6.6.1, and is in the meta-GGA r²SCAN unless it's under another method's name. The cell has 72 sites, on the lattice of r²SCAN in our DFT code, with one mean-value k-point, a cutoff of 500 eV and the PAW files Ga_d_GW, N_GW_new and Sc_sv_GW. Its charge has a uniform background, and its forces no correction for that. Each run began with a rough one in PBEsol, from neutral atoms, whose mismatch in charge can set off a BRMIX warning there. The form and spin that it starts from were the lowest at this charge in HSE06, in a search of many sites, shapes and spins in our DFT code, on an earlier build, in which this charge is stable for some Fermi levels. That leaves out states whose carrier spreads into the host's bands. Such a search misses a lower form in about 4% of cases. r²SCAN relaxed that start, and moved the light atom (N#1) by ±0.02 Å along three axes. The other force constants began as the perfect supercell's in r²SCAN, with guessed springs for new bonds. Those that a local mode needs were then calculated, by further moves along it, until at least 95% of it lay along calculated moves. That analysis is by our own code. To compare methods, the screened hybrid HSE06 and the GGAs PBEsol and RPBE were each set to relax the defect in that cell, and to move it there along the highest of those modes, up to three (only the highest of a degenerate set), allowing for a small change in their shape. All keep that one lattice. Each method's own would change its values. There is no dispersion term, spin–orbit coupling, temperature or zero-point expansion of the lattice.", "lab_check": "For modes of heavier atoms, r²SCAN passed a check against 45 measured lines in semiconductors, with none in an oxide. It found no mode for one. Its harmonic values of the rest were 2.0% off on average and 9% at worst, and its changes between defects in one host were 8% off, with the right sign in 269 of the 270 that were over 3%. HSE06 was about 2% off, and PBEsol and RPBE 3 to 4% too low. Over both H and heavier atoms, 45 isotope shifts were 4.6% off. Most of the measured lines were read in abstracts, reviews and tables, and no mode in a gap of the host's bands was among them.", "known_error": "In 95 defects in oxides, nitrides and other crystals with wide gaps, a cell of about twice this size changed local modes by 0.5% on average and 2.6% at most, but for one that relaxed otherwise. A 2×2×2 k-mesh changed those of about 120 defects by 0.2% on average and 3% at most. Harder PAW files at 950 eV changed 115 defects' modes by 0.5% on average and 7% at most. Moving every atom changed three defects' by at most 0.2%. A mode near a band's edge can count as local in one cell and not in another, and one can be missed if it's weakly localised, above all in a gap, or if it lies mostly on a displaced neighbour. Under 1,000 cm⁻¹ HSE06's values, which come from its forces, are now and then rough. ", "definitions": "A local mode here lies outside the perfect crystal's phonon bands (over 1% above their top, or in a gap and 2.5% clear of them), and has at least 30% of its kinetic energy on the light atoms and their neighbours. The defect's other atoms may have modes of their own, which are given apart, and only where they were calculated and lie over 2% above the bands. The point group is that of the atoms within about 3 Å of the defect, to 0.05 Å. Modes that it makes degenerate are given as one, at their mean, since the cell's shape and its k-points can split them, and can lower the point group too. Wavenumbers are harmonic unless they're called anharmonic, and are for each element's commonest isotope. Whether a mode shows in infrared absorption or Raman scattering isn't calculated. A light atom's force constants and own wavenumbers are with every other atom held, along its three principal axes, and aren't lines of a spectrum. Its quartiles are those of the wavenumbers among which its kinetic energy along that axis is shared once all atoms move. Inside the host's bands these are rough, since they rest mostly on the perfect crystal's force constants, and are no sharp lines. A small v is a vacancy.", "structure_in_r²SCAN": {"shape": "One Sc lies 0.38 Å from a 4-fold site of Ga, with 6 N at 2.03 to 2.79 Å. One N lies 0.70 Å from a 4-fold site of N, with 1 N at 1.26 Å, 1 Ga at 1.91 Å and 1 Sc at 2.10 Å. Those two atoms are 2.10 Å apart. Of the host's other atoms, these have drawn apart: Ga–N from 1.95 to 2.86 Å.", "point_group": "Cs", "atoms_Å": {"N#1": "0.000 0.000 0.000", "N#2": "-1.030 0.602 0.398", "Ga#3": "1.383 -0.794 1.051", "Sc#4": "-0.509 0.297 -2.015"}, "largest_force_left_eV/Å": 0.008}, "electrons_in_r²SCAN": {"net_spin_μB": 2, "moments_in_the_atoms'_spheres_μB": {"N#1": 0.64, "N#2": 0.52, "Ga#3": 0.05, "Sc#4": 0.05}, "least_gap_within_one_spin_at_the_k_point_eV": 1.78, "energies_of_other_net_spins_above_it_unrelaxed_eV": {"0 μB, with every electron paired (opposed spins weren't tried, and may lie lower)": 0.79, "4 μB": 3.57}}, "top_of_the_host's_phonon_bands_in_r²SCAN": "742 cm⁻¹, from the force constants of a perfect cell of 156 sites. Those lack the long-range field of the longest longitudinal optical waves, which may lie higher, or in a gap. Without that field a gap among the optical bands can also close, and a mode in it then isn't listed.", "local_modes": [{"r²SCAN_wavenumber_cm⁻¹": 1540, "degeneracy": 1, "lies": "108% above the host's phonon bands", "motion": "It mainly stretches N#2–N#1.", "shares_of_its_kinetic_energy": {"N#1": 0.52, "N#2": 0.48}, "moves_for_a_longest_of_1": {"N#1": "0.83 -0.49 -0.26", "N#2": "-0.79 0.46 0.30"}, "changes_of_bonds_with_those_moves": {"N#1–N#2": 1.96, "N#1–Ga#3": -0.67}, "direction_of_N#1's_move": "75° from the c axis", "isotopes_in_r²SCAN": [{"change": "¹⁵N in place of ¹⁴N at N#1", "wavenumber_cm⁻¹": 1513, "shift_cm⁻¹": -26.8}, {"change": "¹⁵N in place of ¹⁴N at N#2", "wavenumber_cm⁻¹": 1516, "shift_cm⁻¹": -24.6}], "by_method_cm⁻¹": {"r²SCAN": 1540, "HSE06": 1614, "PBEsol": 1513, "RPBE": 1505}, "methods'_range_as_%_of_their_mean": 7.1}, {"r²SCAN_wavenumber_cm⁻¹": 390, "degeneracy": 1, "lies": "in the gap between the host's phonon bands, from 342 to 538 cm⁻¹", "shares_of_its_kinetic_energy": {"N#1": 0.34, "N#2": 0.34, "Sc#4": 0.09, "Ga#3": 0.07}, "moves_for_a_longest_of_1": {"N#1": "-0.66 0.39 0.64", "N#2": "-0.72 0.42 0.55", "Ga#3": "0.17 -0.10 0.08", "Sc#4": "-0.08 0.05 -0.28"}, "changes_of_bonds_with_those_moves": {"N#1–Ga#3": 0.49, "N#1–Sc#4": 0.69}, "direction_of_N#1's_move": "50° from the c axis", "isotopes_in_r²SCAN": [{"change": "¹⁵N in place of ¹⁴N at N#1", "wavenumber_cm⁻¹": 386, "shift_cm⁻¹": -4.5}, {"change": "¹⁵N in place of ¹⁴N at N#2", "wavenumber_cm⁻¹": 386, "shift_cm⁻¹": -4.5}], "by_method_cm⁻¹": {"r²SCAN": 390, "HSE06": 384, "PBEsol": 379, "RPBE": 382}, "methods'_range_as_%_of_their_mean": 3.0}], "light_atoms_in_r²SCAN": [{"atom": "N#1", "neighbours_Å": {"N#2": 1.258, "Ga#3": 1.91, "Sc#4": 2.099}, "principal_axes": [{"axis": "-0.84 0.49 0.22", "force_constant_eV/Å²": 67.5, "own_wavenumber_cm⁻¹": 1145, "quartiles_cm⁻¹": [390, 1540, 1540]}, {"axis": "0.19 -0.11 0.98", "force_constant_eV/Å²": 16.6, "own_wavenumber_cm⁻¹": 568, "quartiles_cm⁻¹": [570, 610, 640]}, {"axis": "0.50 0.86 0.00", "force_constant_eV/Å²": 2.15, "own_wavenumber_cm⁻¹": 204, "quartiles_cm⁻¹": [150, 190, 220]}]}], "bonds_by_method_Å": {"N#1–N#2": {"r²SCAN": 1.258, "HSE06": 1.249, "PBEsol": 1.261, "RPBE": 1.265}}, "host_crystal": {"primitive_cell_Å": ["3.1839 0.0000 0.0000", "-1.5920 2.7574 0.0000", "0.0000 0.0000 5.1846"], "supercell_matrices": {"72 sites": [[-2, 1, 1], [2, -1, 1], [3, 3, 1]]}}, "run_times": ["r²SCAN relaxation, force constants and local modes, in VASP, in the small cell (73 atoms): 6,450 s on 16 vCPUs (AMD EPYC).", "HSE06 relaxation and displacements, in VASP, in the small cell (73 atoms): 5,632 s on 32 vCPUs (AMD EPYC).", "PBEsol relaxation and displacements, in VASP, in the small cell (73 atoms): 1,216 s on 16 vCPUs (AMD EPYC).", "RPBE relaxation and displacements, in VASP, in the small cell (73 atoms): 814 s on 16 vCPUs (AMD EPYC).", "r²SCAN single point at another spin, in VASP, in the small cell, 2 runs (73 atoms): 155 to 226 s each on 16 vCPUs (AMD EPYC)."]}